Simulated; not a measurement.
{"material": "perovskite SrTiO₃ with 2 Ca for Sr and 2 Zr for Ti in 8 formula units, with its cations in a quasi-random order, stress-free", "wanted": "its energy against competing phases", "series": ["perovskite SrTiO₃ with 2 M for Sr and 2 Zr for Ti in 8 formula units, with its cations in a quasi-random order, stress-free: M changes", "perovskite SrTiO₃ with n times 1 Ca for Sr and 1 Zr for Ti, with its cations in a quasi-random order, stress-free: the share changes", "perovskite SrTiO₃ with 2 Ca for Sr and 2 M for Ti in 8 formula units, with its cations in a quasi-random order, stress-free: M changes", "perovskite SrTiO₃ with 2 Ca for Sr in 8 formula units, made neutral, with its cations in a quasi-random order, stress-free: what makes it neutral changes", "perovskite ATiO₃ with 2 Ca for A and 2 Zr for Ti in 8 formula units, with its cations in a quasi-random order, stress-free: A changes"], "method": "Plane-wave PAW DFT in VASP 6.6.1 (a patched build, r10), at 0 K and without spin, in a neutral periodic cell, Sr₆Ca₂Ti₆Zr₂O₂₄. It has a cutoff of 600 eV, mostly the GW potentials, a correction for Pulay stress, and 8 k-points, moved a quarter of a step off Γ. Its cations' order is the one in that cell whose pair correlations are nearest to a random alloy's. The learned potential PET-MAD searched for distortions from 34 shaken starts, and PBEsol relaxed its lowest 3 minima and went on from the lowest. As the cell repeats, its added Ca and Zr atoms form endless rows of sites under 4 Å apart. Each functional relaxed the atoms and the lattice itself, and went on downhill wherever a vibration at Γ was unstable, alone or with a strain, whose stiffness was taken from the learned potential. So only distortions with this cell's period were tried. Each other phase has its own search and relaxations, in a cell and on a k-mesh of its own. HSE06's energies are for the r²SCAN+rVV10 structures, as PBEsol's on a fine k-mesh plus the hybrid's change from it on a coarse one.", "definitions": "A formula unit is that of the undoped host, SrTiO₃, with its share of any added or missing atoms. Energies have no zero-point or thermal part, and no surfaces. A cell's framework is the bonds of the cations on Ti's sites, up to 1.3 times each one's mean length. The cell counts as its phase while it keeps most of the ideal framework's bonds, gains few others, and keeps roughly its shape, so it may be tilted, distorted, or rebuilt around a dopant. Coordinations are Hoppe's effective ones. Other compounds of these elements, which weren't tried, may lie lower.", "known_errors": ["These energies have no check against measurements for such oxides.", "In four cases, finer k-meshes moved these energies by up to 1.5 meV per formula unit (6% of that difference), and HSE06's by up to 4 meV (1% of that one).", "A doped cell is one arrangement, and not an average over them. So the arrangement, and the cell's shape, can decide the sign of a change, and of a trend with the share.", "The learned potential slightly favours polar forms. Of the first 135 cells that were searched again from another seed, two ended lower, by 1 and 4 meV per formula unit. "], "a_formula_unit_could_split_into": {"perovskite SrTiO₃": 0.75, "perovskite CaZrO₃": 0.25}, "its energy over the compounds into which it could split, in meV per formula unit": {"r²SCAN+rVV10": 116.6, "PBEsol": 101.7, "LDA": 118.7, "HSE06": 104.6, "methods_agree_on_the_sign": "yes"}, "each_phase_in_r²SCAN+rVV10": {"perovskite": {"space_group": "P1", "a_b_c_A": [3.964, 3.923, 3.924], "volume_per_formula_unit_A3": 61.01, "mean_bond_A_and_coordination": {"Ca": [2.544, 8.0], "Sr": [2.687, 9.7], "Ti": [1.944, 5.5], "Zr": [2.07, 6.0]}, "framework's_bonds": {"ideal": 48, "lost": 0, "new": 0}, "largest_shift_from_an_ideal_site_A": 0.58, "HSE06_gap_eV": 3.99}, "perovskite SrTiO₃": {"space_group": "Cc", "a_b_c_A": [3.899, 3.899, 3.894], "volume_per_formula_unit_A3": 59.2, "mean_bond_A_and_coordination": {"Sr": [2.743, 11.7], "Ti": [1.949, 5.9]}, "framework's_bonds": {"ideal": 24, "lost": 0, "new": 0}, "largest_shift_from_an_ideal_site_A": 0.13, "HSE06_gap_eV": 3.49}, "perovskite CaZrO₃": {"space_group": "Pnma", "a_b_c_A": [4.003, 4.003, 3.995], "volume_per_formula_unit_A3": 63.97, "mean_bond_A_and_coordination": {"Ca": [2.438, 6.3], "Zr": [2.098, 6.0]}, "framework's_bonds": {"ideal": 24, "lost": 0, "new": 0}, "largest_shift_from_an_ideal_site_A": 0.65, "HSE06_gap_eV": 5.68}}, "run_times": ["a search with the learned potential PET-MAD, 3 runs (20 to 40 atoms): 64 to 392 s each on 16 vCPUs (AMD EPYC).", "PBEsol relaxation in VASP, 4 runs (40 atoms): 325 to 675 s each on 32 vCPUs (AMD EPYC, Intel Xeon).", "PBEsol forces on displaced atoms in VASP, 13 runs (40 atoms): 1,338 to 2,285 s each on 32 vCPUs (AMD EPYC, Intel Xeon).", "r²SCAN+rVV10 relaxation in VASP (40 atoms): 1,428 s on 32 vCPUs (Intel Xeon).", "PBEsol permittivity and Born charges by perturbation theory in VASP, 2 runs (40 atoms): 1,682 to 2,290 s each on 32 vCPUs (AMD EPYC).", "r²SCAN+rVV10 forces on displaced atoms in VASP, 8 runs (40 atoms): 824 to 1,254 s each on 32 vCPUs (AMD EPYC, Intel Xeon).", "r²SCAN+rVV10 relaxation under constant forces in VASP, 5 runs (40 atoms): 580 to 1,862 s each on 32 vCPUs (AMD EPYC, Intel Xeon).", "r²SCAN+rVV10 levels on a fine mesh in VASP (40 atoms): 816 s on 32 vCPUs (AMD EPYC).", "PBEsol relaxation under constant forces in VASP, 2 runs (40 atoms): 677 to 753 s each on 32 vCPUs (AMD EPYC).", "PBEsol levels on a fine mesh in VASP, 2 runs (40 atoms): 421 to 573 s each on 32 vCPUs (AMD EPYC, Intel Xeon).", "LDA relaxation in VASP (40 atoms): 519 s on 32 vCPUs (AMD EPYC).", "LDA forces on displaced atoms in VASP, 4 runs (40 atoms): 215 to 2,103 s each on 32 vCPUs (AMD EPYC, Intel Xeon).", "LDA permittivity and Born charges by perturbation theory in VASP (40 atoms): 2,181 s on 32 vCPUs (Intel Xeon).", "LDA relaxation under constant forces in VASP, 2 runs (40 atoms): 540 to 681 s each on 32 vCPUs (AMD EPYC, Intel Xeon).", "LDA levels on a fine mesh in VASP (40 atoms): 473 s on 32 vCPUs (Intel Xeon).", "HSE06 single point in VASP, 3 runs (20 to 40 atoms): 371 to 1,543 s each on 32 vCPUs (AMD EPYC).", "dielectric-dependent hybrid single point in VASP (40 atoms): 922 s on 32 vCPUs (Intel Xeon).", "PBEsol relaxation in VASP, 4 runs (20 atoms): 86 to 316 s each on 16 vCPUs (AMD EPYC, Intel Xeon).", "PBEsol forces on displaced atoms in VASP, 4 runs (20 atoms): 560 to 1,289 s each on 16 vCPUs (AMD EPYC).", "r²SCAN+rVV10 relaxation in VASP, 3 runs (20 atoms): 293 to 1,237 s each on 16 vCPUs (AMD EPYC).", "PBEsol permittivity and Born charges by perturbation theory in VASP, 2 runs (20 atoms): 764 to 1,308 s each on 16 vCPUs (AMD EPYC).", "r²SCAN+rVV10 forces on displaced atoms in VASP, 5 runs (20 atoms): 593 to 871 s each on 16 vCPUs (AMD EPYC).", "LDA relaxation in VASP, 2 runs (20 atoms): 154 to 856 s each on 16 vCPUs (AMD EPYC).", "LDA forces on displaced atoms in VASP, 3 runs (20 atoms): 135 to 442 s each on 16 vCPUs (AMD EPYC).", "PBEsol levels on a fine mesh in VASP, 2 runs (20 atoms): 126 to 176 s each on 16 vCPUs (AMD EPYC)."]}